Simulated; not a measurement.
{"formula": "LaIrSbO", "space_group": "P4/nmm", "property": "Bader charges", "method": {"name": "r²SCAN, with Bader's analysis of the density", "program": "our DFT code", "known_error": "In our tests on over 100 crystals, our DFT code's and VASP's mean charges of an element differed by 0.01 e in the median, and by about 0.3 e at most, in perchlorates, where our DFT code's match a calculation with all the electrons."}, "notes": ["A Bader charge is not an oxidation state: in a salt it's usually smaller, and in an alloy it also counts how the atoms share the space.", "Our own script averages the atoms' charges, and gives any maximum of the density on a bond between two like atoms of a non-metal or metalloid to those atoms.", "Electrons between the atoms, as in an electride, count as an atom's unless the density has a maximum there.", "The values leave out spin–orbit coupling."], "structure": {"origin_choice": 2, "cell": {"a": 4.218, "c": 9.038}, "sites": [["La", "2c", 0.25, 0.25, 0.372], ["Ir", "2a", 0.75, 0.25, 0], ["Sb", "2c", 0.25, 0.25, 0.831], ["O", "2b", 0.75, 0.25, 0.5]], "relaxed_in": "r²SCAN", "starting_structure": "a guess, made by putting other elements into a known structure and scaling its cell"}, "values": {"mean_charges_e": {"La": 1.98, "Ir": -0.75, "Sb": 0.14, "O": -1.36}, "mean_basin_volumes_Å3": {"La": 19.9, "Ir": 22.2, "Sb": 24.7, "O": 13.6}}, "ground_state": {"method": "r²SCAN", "program": "our DFT code", "energy_above_hull_meV_per_atom": 18, "magnetic_order": "none"}, "run_times": {"this_property": ["Our DFT code, r²SCAN single point with Bader charges (8 atoms, 576 k-points): 21 s on 4 vCPUs (AMD EPYC)."]}}